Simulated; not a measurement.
{"series": "Adsorption of the compounds MCl5 on bare MgO(100)", "what_changes": "the central atom M", "about": "These values are gathered from the members' own records, and the series may have further members that aren't given here. A pair of members is compared in the methods that have both. The methods disagree on it if two put it in opposite orders, each by more than any stated margin, and it's otherwise too close to tell if one is within that margin. Signs are counted likewise. A percentage is null where the mean size is within the margin. Agreement between methods doesn't show that they're right.", "quantities": [{"quantity": "adsorption energy, in eV", "methods_and_checks": ["Plane-wave PAW DFT, with one adsorbate in a periodic slab's cell. A learned potential proposed the poses, r²SCAN+rVV10 relaxed the best, and the other functionals took its lowest structure, which they relaxed again on metals and left as it was elsewhere, so another form may be lower in them. Each value is for the lowest structure found in which the adsorbate stays whole, counted from the clean slab and the free adsorbate, and is negative for binding. A member that reacted in every start, or in effect in its lowest structure, is missing. Reactions weren't searched for and no barrier was calculated, so a member with no remark on a lower product may be only metastable too. Members can also differ in their cell, as each one's coverage shows, and unlike surfaces in their slab's thickness and in how fully they're ended."], "members": [{"member": "MoCl5", "note": "0.7 per nm²; Mo bonded to the surface's O at 1.86 Å, with 1 Mg–O bond of the slab opened; its class is unchecked against measurements", "r²SCAN+rVV10": -2.87, "rev-vdW-DF2": -2.44, "RPBE-D3": -2.91, "HSE06-D3": -3.27, "ωB97M-V": -2.94}, {"member": "TaCl5", "note": "0.7 per nm²; Ta bonded to the surface's O at 1.94 Å, with 1 Mg–O bond of the slab opened; its class is unchecked against measurements", "r²SCAN+rVV10": -2.82, "rev-vdW-DF2": -2.39, "RPBE-D3": -2.59, "HSE06-D3": -3.33, "ωB97M-V": -2.93}, {"member": "WCl5", "note": "0.7 per nm²; W bonded to the surface's O at 1.87 Å, with 1 Mg–O bond of the slab opened; its class is unchecked against measurements", "r²SCAN+rVV10": -3.06, "rev-vdW-DF2": -2.61, "RPBE-D3": -2.8, "HSE06-D3": -3.52, "ωB97M-V": -3.19}], "agreement": {"margin": 0.05, "all methods": {"on_each_member's_sign": {"agree": 3, "disagree": 0}, "on_each_pair's_order": {"agree": 1, "disagree": 2}}, "rev-vdW-DF2 against r²SCAN+rVV10": {"on_each_member's_sign": {"agree": 3, "disagree": 0}, "on_each_pair's_order": {"agree": 2, "disagree": 0, "too_close_to_tell": 1}, "mean_difference": 0.437, "mean_absolute_difference_as_percent_of_the_mean_size": 15.0, "mean_absolute_difference_in_changes_between_members_as_percent_of_their_mean_size": 8.3}, "RPBE-D3 against r²SCAN+rVV10": {"on_each_member's_sign": {"agree": 3, "disagree": 0}, "on_each_pair's_order": {"agree": 1, "disagree": 1, "too_close_to_tell": 1}, "mean_difference": 0.15, "mean_absolute_difference_as_percent_of_the_mean_size": 6.1, "mean_absolute_difference_in_changes_between_members_as_percent_of_their_mean_size": 125.0}, "HSE06-D3 against r²SCAN+rVV10": {"on_each_member's_sign": {"agree": 3, "disagree": 0}, "on_each_pair's_order": {"agree": 2, "disagree": 0, "too_close_to_tell": 1}, "mean_difference": -0.457, "mean_absolute_difference_as_percent_of_the_mean_size": 15.7, "mean_absolute_difference_in_changes_between_members_as_percent_of_their_mean_size": 45.8}, "ωB97M-V against r²SCAN+rVV10": {"on_each_member's_sign": {"agree": 3, "disagree": 0}, "on_each_pair's_order": {"agree": 2, "disagree": 0, "too_close_to_tell": 1}, "mean_difference": -0.103, "mean_absolute_difference_as_percent_of_the_mean_size": 3.5, "mean_absolute_difference_in_changes_between_members_as_percent_of_their_mean_size": 25.0}}}]}